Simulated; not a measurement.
{"formula": "RaNbF6", "space_group": "C2/m", "property": "a calculation that gave no result", "of": {"calculation": "magnetocrystalline anisotropy", "settings": {"functional": "r2SCAN", "self-consistent": false}}, "method": {"name": "magnetocrystalline anisotropy, for the crystal as relaxed in r²SCAN", "program": "dft"}, "notes": ["The remaining notes are on the crystal's structure and ground state.", "Nearly all the compounds of Ra from which the hull is built are copies of like elements' compounds, so a missing competing phase is likelier than usual.", "r²SCAN can choose the wrong magnetic order, or give one to a crystal that really has none."], "caution": "The crystal's structure or ground state is in some doubt; see the notes after the results.", "structure": {"cell": {"a": 6.818, "b": 7.777, "c": 4.926, "beta": 100.96}, "sites": [["Ra", "2a", 0, 0, 0], ["Nb", "2d", 0, 0.5, 0.5], ["F", "4i", 0.2182, 0, 0.5647], ["F", "8j", 0.1023, 0.3198, 0.7721]], "relaxed_in": "r²SCAN", "starting_structure": "a guess, made by putting other elements into another crystal's structure, with its cell estimated from like compounds, by learned potentials and a fit to DFT's volumes"}, "ground_state": {"method": "r²SCAN", "program": "dft", "energy_above_hull_meV_per_atom": 0, "magnetic_order": "ferromagnetic", "kind_of_order_is_decided_in_this_method": false}, "notes_on_the_results": {"notes": ["The anisotropy is not settled, since second variation couldn't be solved, and self-consistent runs alone aren't made for an order of so low a symmetry. The finest k-mesh has 128 points, with a smearing of 0.05 eV.", "The remaining notes are on the crystal's structure and ground state.", "The magnetic order is undecided, since the lowest states are too close to rank with confidence.", "The gap depends on the order: in r²SCAN and on the same k-points, another state, with opposed spins and no net moment, has a gap that is 0.07 eV wider.", "Without a U, the gap in r²SCAN of a compound with moments on an open d shell can be several times too narrow."]}, "run_times": {"this_calculation": ["r²SCAN single point with force-theorem magnetic anisotropy, stopped by an error (8 atoms, 128 k-points, spin-polarised): 25 s on 16 vCPUs (Intel Xeon).", "r²SCAN single point (8 atoms, 128 k-points, spin-polarised): 61 s on 4 vCPUs (Intel Xeon).", "pymatgen, Ewald sums of magnetic dipoles: 1 s on 4 vCPUs (AMD EPYC).", "Together these used 11 vCPU-minutes."]}}